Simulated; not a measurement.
{"series": "Adsorption of HexSH on bare oxides", "what_changes": "the oxide", "about": "These values are gathered from the members' own records, and the series may have further members that aren't given here. A pair of members is compared in the methods that have both. The methods disagree on it if two put it in opposite orders, each by more than any stated margin, and it's otherwise too close to tell if one is within that margin. Signs are counted likewise. A percentage is null where the mean size is within the margin. Agreement between methods doesn't show that they're right.", "quantities": [{"quantity": "adsorption energy, in eV", "methods_and_checks": ["Plane-wave PAW DFT, with one adsorbate in a periodic slab's cell. A learned potential proposed the poses, r²SCAN+rVV10 relaxed the best, and the other functionals took its lowest structure, which they relaxed again on metals and left as it was elsewhere, so another form may be lower in them. Each value is for the lowest structure found in which the adsorbate stays whole, counted from the clean slab and the free adsorbate, and is negative for binding. A member that reacted in every start, or in effect in its lowest structure, is missing. Reactions weren't searched for and no barrier was calculated, so a member with no remark on a lower product may be only metastable too. Members can also differ in their cell, as each one's coverage shows, and unlike surfaces in their slab's thickness and in how fully they're ended."], "members": [{"member": "bare Cu₂O(111)", "note": "0.8 per nm²; S bonded to the surface's Cu at 2.16 Å, hydrogen-bonded; counted from another form of the clean slab, 0.10 eV below its first in r²SCAN+rVV10; its class is unchecked against measurements", "r²SCAN+rVV10": -2.12, "rev-vdW-DF2": -1.79, "RPBE-D3": -2.19, "HSE06-D3": -2.34, "ωB97M-V": -2.23}, {"member": "bare α-MoO₃(010)", "note": "0.8 per nm²; no bond to the surface; its class is unchecked against measurements; its own record has a doubt", "r²SCAN+rVV10": -0.56, "rev-vdW-DF2": -0.49, "RPBE-D3": -0.51, "HSE06-D3": -0.57}, {"member": "bare monoclinic WO₃(001)", "note": "0.9 per nm²; S bonded to the surface's W at 2.82 Å; its class is unchecked against measurements", "r²SCAN+rVV10": -1.44, "rev-vdW-DF2": -1.19, "RPBE-D3": -1.2, "HSE06-D3": -1.5, "ωB97M-V": -1.4}], "agreement": {"margin": 0.05, "all methods": {"on_each_member's_sign": {"agree": 3, "disagree": 0}, "on_each_pair's_order": {"agree": 3, "disagree": 0}}, "rev-vdW-DF2 against r²SCAN+rVV10": {"on_each_member's_sign": {"agree": 3, "disagree": 0}, "on_each_pair's_order": {"agree": 3, "disagree": 0}, "mean_difference": 0.217, "mean_absolute_difference_as_percent_of_the_mean_size": 15.8, "mean_absolute_difference_in_changes_between_members_as_percent_of_their_mean_size": 16.7}, "RPBE-D3 against r²SCAN+rVV10": {"on_each_member's_sign": {"agree": 3, "disagree": 0}, "on_each_pair's_order": {"agree": 3, "disagree": 0}, "mean_difference": 0.0733, "mean_absolute_difference_as_percent_of_the_mean_size": 8.7, "mean_absolute_difference_in_changes_between_members_as_percent_of_their_mean_size": 19.9}, "HSE06-D3 against r²SCAN+rVV10": {"on_each_member's_sign": {"agree": 3, "disagree": 0}, "on_each_pair's_order": {"agree": 3, "disagree": 0}, "mean_difference": -0.0967, "mean_absolute_difference_as_percent_of_the_mean_size": 7.0, "mean_absolute_difference_in_changes_between_members_as_percent_of_their_mean_size": 13.5}, "ωB97M-V against r²SCAN+rVV10": {"on_each_member's_sign": {"agree": 2, "disagree": 0}, "on_each_pair's_order": {"agree": 1, "disagree": 0}, "mean_difference": -0.035, "mean_absolute_difference_as_percent_of_the_mean_size": 4.2, "mean_absolute_difference_in_changes_between_members_as_percent_of_their_mean_size": 22.1}}}]}